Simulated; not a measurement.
{"material": "P-3m1 MgBe₂N₂(10-11) on P2₁/c La₂SiO₅(10-1)", "family": "junctions of semiconductors and insulators", "design": {"substrate": "La2SiO5", "film": "MgBe2N2", "fit": 1}, "method": "One abrupt interface between two stoichiometric slabs in vacuum, at 0 K, with the film strained to the substrate. Indices are on the axes of each space group's standard setting. Each crystal was relaxed beforehand in r²SCAN+rVV10 in VASP. The learned potential PET-MAD ranked its faces and endings, and with D3 chose the arrangement, and but for magnetic metals and some other magnets set the film's thinning and inner displacements and each slab's far face, which DFT holds as they are. r²SCAN+rVV10 in our DFT code (PAW, 480 eV, dipole correction) relaxed up to 6 Å on each side of the interface, and the same atoms of each slab alone, for up to three pairs of endings. The values are those of the pair with the highest work of separation less the cost of its two cuts, which is the potential's less what the bare slabs gain in DFT. Band edges are those of the unstrained bulk crystals in HSE06, plus any spin–orbit shift from r²SCAN in VASP, lined up by the atoms' potentials in each slab's middle, and followed to the interface along any field there.", "check_against_measurements": {"summary": "The valence offsets were compared with published measurements on 103 pairs, whatever face was measured, and the conduction offsets on 40, many of them derived from measured gaps. They were 0.91 and 0.93 eV off (root mean square). Half of the valence offsets were within 0.38 eV, but 19 missed by over 1 eV, and the worst by 3.9 eV. Sorted afterwards, those with a face that is said to be made neutral by a partly filled plane, or with a warning of a field, did no better than predicting no change, and those with a gap of over 6 eV were about 1.2 eV off. The work and the dipole are unchecked. About a fifth of the library was added after this comparison: most of its magnets, ordered alloys and semimetals, every crystal of over 24 atoms, and those with Pr, Nd or a noble gas.", "properties": {"valence offset": {"bar": "missed, with a mean error in a change of 0.92 eV, against a bar of 0.35 and 1.76 for predicting no change", "least_change_taken_as_resolved": "0.95 eV"}, "conduction offset": {"bar": "missed, with a mean error in a change of 0.70 eV, against a bar of 0.35 and 1.42 for predicting no change", "least_change_taken_as_resolved": "0.95 eV"}}}, "warnings": ["Only those faces of La₂SiO₅ that have small cells were tried, so it may have one of lower energy.", "Nothing tests how far the two crystals would react in time, or whether this interface could be grown. Other faces, endings or oxygen contents can give very different values."], "substrate": {"formula": "La2SiO5", "space_group": "P2_1/c", "lattice_lengths_A": [9.279, 7.502, 7.012], "face": "(10-1)", "cells_in_the_ending": 1, "outer_planes_before_relaxing": "O₂, O₃ at 0.4 Å, La₂Si at 1.0 Å, La₂Si at 1.3 Å", "on_the_relaxed_bare_face": "each element's outermost atom lies at a depth of 0.0 Å for O, 0.9 Å for La and 1.0 Å for Si", "hse06_gap_eV": 6.24, "r2scan_rvv10_gap_without_spin_orbit_coupling_eV": 5.07, "spin_orbit_coupling_included": true, "bare_ionisation_energy_eV": 6.97, "bare_electron_affinity_eV": 0.72}, "film": {"formula": "MgBe2N2", "space_group": "P-3m1", "lattice_lengths_A": [2.937, 2.937, 5.053], "face": "(10-11)", "cells_in_the_ending": 1, "outer_planes_before_relaxing": "Be, MgN₂ at 0.7 Å, Be at 1.3 Å, Be at 2.3 Å", "on_the_relaxed_bare_face": "each element's outermost atom lies at a depth of 0.0 Å for Be, 0.2 Å for N and 0.4 Å for Mg", "note": "The lattice lengths are the unstrained crystal's, and the bare levels the strained film's.", "hse06_gap_eV": 5.43, "r2scan_rvv10_gap_without_spin_orbit_coupling_eV": 4.77, "spin_orbit_coupling_included": false, "bare_ionisation_energy_eV": 5.14, "bare_electron_affinity_eV": -0.29}, "fit": "4 cells of MgBe₂N₂(10-11) on 1 of La₂SiO₅(10-1), with [01-1-1] along [010], in 72.6 Å² and 236 atoms; the film is strained by +4.8% and +4.2% in the plane and −1.9% along its normal", "values": {"valence_offset_eV": 2.36, "conduction_offset_eV": 1.54, "work_of_separation_J_per_m2": 1.3, "shortest_distance_across_A": 1.65, "interface_dipole_eV": 0.53, "alignment": "staggered (type II), with the lower conduction edge in La₂SiO₅ and the higher valence edge in MgBe₂N₂"}, "standard_errors": {}, "definitions": {"valence_offset_eV": "The film's valence edge less the substrate's.", "conduction_offset_eV": "The film's conduction edge less the substrate's.", "work_of_separation_J_per_m2": "The energy to part the interface into two relaxed slabs, with the film still strained.", "shortest_distance_across_A": "The shortest distance between an atom of the substrate and one of the film.", "interface_dipole_eV": "How far joining raises the film's levels against the substrate's, from where a common vacuum level puts them."}, "search": ["the learned potential PET-MAD, with D3's dispersion, relaxed 32 placings, and has a work of separation of 1.46 J/m² for this one", "La₂SiO₅ ends, before relaxing and in one cell of its face, in O₂, O₃ at 0.4 Å, La₂Si at 1.0 Å, La₂Si at 1.3 Å", "MgBe₂N₂ ends, before relaxing and in one cell of its face, in Be, MgN₂ at 0.7 Å, Be at 1.3 Å, Be at 2.3 Å"], "other_endings": [], "bonding": "shortest distance across 1.65 Å (Be–O, the film's atom first); contacts within 1.17 times their covalent radii and 0.7 Å of both atoms' shortest: Be–O 1.4 per nm² at 1.65 Å, Mg–O 5.5 per nm² at 2.00–2.14 Å, Be–La 4.1 per nm² at 2.67–3.43 Å, N–La 6.9 per nm² at 2.87–3.14 Å", "structure": {"cell_A": [[7.502, 0.0, 0.0], [0.0, 9.682, 0.0], [0.0, 0.0, 48.0]], "symbols": "O O O O O La La Si Si La La O O O O O O O O O O La La Si Si La La O O O O O O O O O O La La Si Si La La O O O O O O O O O O La La Si Si La La O O O O O O O O O O La La Si Si La La O O O O O O O O O O La La Si Si La La O O O O O Be N Mg N Be Be N Mg N Be Be N Mg N Be Be N Mg N Be Be N Mg N Be Be N Mg N Be Be N Mg N Be Be N Mg N Be Be N Mg N Be Be N Mg N Be Be N Mg N Be Be N Mg N Be Be N Mg N Be Be N Mg N Be Be N Mg N Be Be N Mg N Be Be N Mg N Be Be N Mg N Be Be N Mg N Be Be N Mg N Be Be N Mg N Be Be N Mg N Be Be N Mg N Be Be N Mg N Be Be N Mg N Be Be N Mg N Be Be N Mg N Be Be N Mg N Be", "substrate_atoms": 96, "positions_from_the_learned_potential_A": [[0.63, 5.78, 7.16], [3.93, 2.33, 7.43], [2.77, 9.48, 7.59], [5.67, 4.46, 7.71], [6.58, 9.47, 7.81], [2.7, 4.43, 8.0], [0.91, 8.07, 8.08], [6.99, 5.23, 8.2], [3.11, 1.22, 8.29], [4.74, 8.19, 8.49], [6.19, 2.09, 8.48], [2.89, 6.65, 8.78], [1.83, 2.0, 8.9], [6.57, 6.59, 9.05], [0.35, 4.16, 9.11], [4.26, 0.77, 9.41], [3.22, 4.27, 10.28], [7.19, 0.87, 10.58], [0.99, 8.15, 10.58], [5.61, 2.99, 10.75], [4.7, 7.98, 10.84], [1.1, 2.95, 11.09], [2.81, 6.58, 11.22], [4.33, 3.73, 11.37], [0.56, 9.49, 11.44], [6.57, 6.62, 11.58], [4.9, 0.58, 11.72], [0.97, 5.25, 11.99], [1.84, 0.55, 12.08], [4.74, 5.08, 12.21], [3.47, 2.67, 12.28], [6.97, 8.92, 12.53], [0.53, 2.81, 13.47], [4.03, 9.06, 13.73], [2.76, 6.65, 13.8], [5.65, 1.49, 13.94], [6.55, 6.49, 14.02], [2.6, 1.5, 14.31], [0.94, 5.1, 14.42], [6.92, 2.26, 14.55], [3.17, 8.0, 14.64], [4.69, 5.16, 14.77], [6.35, 8.77, 14.88], [2.8, 3.77, 15.17], [1.89, 8.77, 15.25], [6.51, 3.61, 15.39], [0.28, 1.21, 15.46], [4.28, 7.45, 15.72], [3.22, 1.35, 16.66], [7.22, 7.59, 16.91], [0.99, 5.19, 16.98], [5.61, 0.03, 17.12], [4.7, 5.03, 17.2], [1.15, 0.03, 17.49], [2.82, 3.64, 17.6], [4.34, 0.79, 17.74], [0.58, 6.54, 17.82], [6.57, 3.7, 17.96], [4.91, 7.3, 18.07], [0.95, 2.31, 18.36], [1.86, 7.31, 18.44], [4.74, 2.14, 18.57], [3.47, 9.42, 18.64], [6.97, 5.98, 18.9], [0.53, 9.56, 19.84], [4.01, 6.13, 20.16], [2.77, 3.74, 20.21], [5.66, 8.23, 20.31], [6.54, 3.59, 20.41], [2.61, 8.25, 20.68], [0.94, 2.18, 20.75], [6.93, 9.01, 20.91], [3.14, 5.09, 21.06], [4.67, 2.27, 21.15], [6.36, 5.83, 21.29], [2.81, 0.81, 21.54], [1.84, 5.81, 21.67], [6.5, 0.7, 21.7], [0.27, 8.01, 21.89], [4.24, 4.56, 22.17], [3.34, 8.1, 22.98], [7.08, 4.54, 23.29], [1.12, 2.28, 23.24], [5.68, 6.76, 23.62], [4.67, 2.1, 23.54], [1.17, 6.7, 23.97], [2.85, 0.66, 23.95], [4.4, 7.58, 24.13], [0.51, 3.49, 24.14], [6.64, 0.58, 24.13], [4.85, 4.31, 24.47], [0.99, 8.93, 24.68], [1.63, 4.38, 24.87], [4.81, 8.99, 24.88], [3.45, 6.59, 25.0], [6.95, 2.69, 25.09], [3.31, 1.13, 40.84], [3.64, 2.82, 40.59], [1.26, 2.72, 40.48], [4.6, 0.14, 40.26], [4.95, 1.8, 39.74], [3.33, 3.05, 38.87], [1.74, 2.35, 38.36], [1.3, 4.63, 38.2], [4.61, 2.07, 38.03], [3.01, 1.36, 37.53], [1.44, 2.59, 36.65], [1.72, 4.31, 36.13], [5.03, 1.74, 35.98], [2.71, 1.59, 35.83], [2.99, 3.31, 35.31], [1.43, 4.53, 34.42], [5.46, 1.42, 33.9], [3.14, 1.26, 33.75], [2.7, 3.53, 33.6], [1.11, 2.83, 33.08], [5.17, 1.64, 32.2], [3.57, 0.94, 31.67], [3.13, 3.21, 31.52], [0.82, 3.06, 31.38], [4.85, 9.62, 30.85], [3.27, 1.15, 29.98], [3.56, 2.86, 29.51], [1.21, 2.72, 29.32], [4.55, 0.16, 29.15], [4.85, 1.85, 28.66], [3.17, 3.14, 27.87], [1.71, 2.37, 27.31], [4.98, 9.39, 26.95], [4.51, 2.14, 26.97], [3.0, 1.41, 26.86], [5.19, 3.55, 40.84], [5.52, 5.24, 40.59], [3.14, 5.14, 40.48], [6.48, 2.56, 40.26], [6.82, 4.22, 39.74], [5.21, 5.47, 38.87], [3.61, 4.77, 38.36], [3.17, 7.05, 38.2], [6.48, 4.49, 38.03], [4.89, 3.78, 37.53], [3.31, 5.01, 36.65], [3.59, 6.73, 36.13], [6.9, 4.16, 35.98], [4.59, 4.01, 35.83], [4.87, 5.73, 35.31], [3.3, 6.95, 34.42], [7.33, 3.84, 33.9], [5.02, 3.68, 33.75], [4.58, 5.95, 33.6], [2.98, 5.25, 33.08], [7.04, 4.06, 32.2], [5.45, 3.36, 31.67], [5.01, 5.63, 31.52], [2.69, 5.48, 31.38], [6.73, 2.35, 30.85], [5.15, 3.59, 29.99], [5.45, 5.31, 29.51], [3.08, 5.19, 29.32], [6.43, 2.59, 29.15], [6.74, 4.34, 28.65], [5.1, 5.61, 27.84], [3.59, 4.76, 27.34], [6.95, 2.24, 27.02], [6.32, 4.6, 26.97], [4.88, 3.76, 27.08], [7.06, 5.98, 40.84], [7.39, 7.66, 40.59], [5.01, 7.56, 40.48], [0.85, 4.98, 40.26], [1.2, 6.64, 39.74], [7.08, 7.89, 38.87], [5.49, 7.19, 38.36], [5.05, 9.47, 38.2], [0.85, 6.91, 38.03], [6.76, 6.2, 37.53], [5.19, 7.43, 36.65], [5.47, 9.15, 36.13], [1.28, 6.58, 35.98], [6.46, 6.43, 35.83], [6.75, 8.15, 35.31], [5.18, 9.37, 34.42], [1.71, 6.26, 33.9], [6.89, 6.1, 33.75], [6.45, 8.37, 33.6], [4.86, 7.67, 33.08], [1.42, 6.48, 32.2], [7.32, 5.78, 31.67], [6.88, 8.05, 31.52], [4.57, 7.9, 31.38], [1.1, 4.78, 30.85], [7.04, 6.02, 29.97], [7.33, 7.73, 29.44], [4.99, 7.6, 29.31], [0.81, 5.02, 29.13], [1.09, 6.72, 28.57], [7.01, 8.02, 27.71], [5.46, 7.22, 27.29], [1.41, 4.57, 26.88], [0.76, 6.95, 26.81], [6.71, 6.23, 26.74], [1.44, 8.4, 40.84], [1.77, 0.39, 40.59], [6.89, 0.3, 40.48], [2.72, 7.4, 40.26], [3.07, 9.07, 39.74], [1.46, 0.63, 38.87], [7.36, 9.62, 38.36], [6.92, 2.21, 38.2], [2.73, 9.33, 38.03], [1.14, 8.63, 37.53], [7.06, 0.17, 36.65], [7.34, 1.89, 36.13], [3.15, 9.0, 35.98], [0.84, 8.85, 35.83], [1.12, 0.89, 35.31], [7.05, 2.11, 34.42], [3.58, 8.68, 33.9], [1.27, 8.52, 33.75], [0.83, 1.11, 33.6], [6.74, 0.41, 33.08], [3.29, 8.9, 32.2], [1.7, 8.2, 31.67], [1.26, 0.79, 31.52], [6.44, 0.64, 31.38], [2.97, 7.2, 30.85], [1.4, 8.42, 29.96], [1.67, 0.44, 29.47], [6.86, 0.3, 29.28], [2.67, 7.42, 29.12], [2.95, 9.14, 28.61], [1.33, 0.67, 27.76], [7.26, 0.02, 27.18], [3.17, 7.02, 26.95], [2.65, 9.45, 26.92], [1.07, 8.77, 26.31]], "relaxed_positions_A": [[0.63, 5.78, 7.16], [3.93, 2.33, 7.43], [2.77, 9.48, 7.59], [5.67, 4.46, 7.71], [6.58, 9.47, 7.81], [2.7, 4.43, 8.0], [0.91, 8.07, 8.08], [6.99, 5.23, 8.2], [3.11, 1.22, 8.29], [4.74, 8.19, 8.49], [6.19, 2.09, 8.48], [2.89, 6.65, 8.78], [1.83, 2.0, 8.9], [6.57, 6.59, 9.05], [0.35, 4.16, 9.11], [4.26, 0.77, 9.41], [3.22, 4.27, 10.28], [7.19, 0.87, 10.58], [0.99, 8.15, 10.58], [5.61, 2.99, 10.75], [4.7, 7.98, 10.84], [1.1, 2.95, 11.09], [2.81, 6.58, 11.22], [4.33, 3.73, 11.37], [0.56, 9.49, 11.44], [6.57, 6.62, 11.58], [4.9, 0.58, 11.72], [0.97, 5.25, 11.99], [1.84, 0.55, 12.08], [4.74, 5.08, 12.21], [3.47, 2.67, 12.28], [6.97, 8.92, 12.53], [0.53, 2.81, 13.47], [4.03, 9.06, 13.73], [2.76, 6.65, 13.8], [5.65, 1.49, 13.94], [6.55, 6.49, 14.02], [2.6, 1.5, 14.31], [0.94, 5.1, 14.42], [6.92, 2.26, 14.55], [3.17, 8.0, 14.64], [4.69, 5.16, 14.77], [6.35, 8.77, 14.88], [2.8, 3.77, 15.17], [1.89, 8.77, 15.25], [6.51, 3.61, 15.39], [0.28, 1.21, 15.46], [4.28, 7.45, 15.72], [3.22, 1.35, 16.66], [7.22, 7.59, 16.91], [0.99, 5.19, 16.98], [5.61, 0.03, 17.12], [4.7, 5.03, 17.2], [1.15, 0.03, 17.49], [2.82, 3.64, 17.6], [4.34, 0.79, 17.74], [0.58, 6.54, 17.82], [6.57, 3.7, 17.96], [4.91, 7.3, 18.07], [0.95, 2.31, 18.36], [1.86, 7.31, 18.44], [4.74, 2.14, 18.57], [3.47, 9.42, 18.64], [6.97, 5.98, 18.9], [0.53, 9.56, 19.84], [4.01, 6.14, 20.14], [2.76, 3.74, 20.19], [5.66, 8.22, 20.3], [6.55, 3.58, 20.39], [2.59, 8.24, 20.69], [0.94, 2.17, 20.77], [6.92, 9.0, 20.91], [3.13, 5.09, 21.05], [4.67, 2.27, 21.15], [6.35, 5.84, 21.29], [2.82, 0.81, 21.53], [1.84, 5.82, 21.66], [6.49, 0.69, 21.72], [0.27, 8.0, 21.88], [4.24, 4.56, 22.15], [3.35, 8.09, 22.97], [7.1, 4.54, 23.28], [1.12, 2.26, 23.25], [5.7, 6.75, 23.62], [4.65, 2.11, 23.54], [1.18, 6.7, 23.98], [2.87, 0.64, 23.94], [4.41, 7.57, 24.12], [0.52, 3.5, 24.14], [6.65, 0.6, 24.16], [4.83, 4.31, 24.49], [0.99, 8.94, 24.68], [1.64, 4.39, 24.87], [4.81, 8.99, 24.87], [3.46, 6.58, 25.0], [6.95, 2.71, 25.1], [3.31, 1.15, 40.86], [3.64, 2.83, 40.61], [1.26, 2.73, 40.5], [4.6, 0.15, 40.28], [4.95, 1.82, 39.76], [3.34, 3.07, 38.9], [1.74, 2.37, 38.38], [1.3, 4.64, 38.22], [4.61, 2.08, 38.05], [3.01, 1.38, 37.55], [1.44, 2.6, 36.67], [1.72, 4.32, 36.15], [5.03, 1.75, 36.0], [2.72, 1.6, 35.85], [3.0, 3.32, 35.33], [1.43, 4.55, 34.45], [5.46, 1.43, 33.92], [3.15, 1.28, 33.77], [2.7, 3.54, 33.63], [1.11, 2.84, 33.1], [5.17, 1.65, 32.22], [3.58, 0.95, 31.69], [3.14, 3.22, 31.54], [0.82, 3.07, 31.4], [4.85, 9.63, 30.87], [3.27, 1.16, 30.0], [3.56, 2.87, 29.52], [1.22, 2.74, 29.34], [4.55, 0.17, 29.16], [4.85, 1.86, 28.68], [3.17, 3.15, 27.88], [1.71, 2.39, 27.31], [4.98, 9.4, 26.96], [4.51, 2.16, 26.97], [3.0, 1.42, 26.87], [5.19, 3.57, 40.86], [5.52, 5.25, 40.61], [3.14, 5.15, 40.5], [6.48, 2.57, 40.28], [6.82, 4.24, 39.76], [5.21, 5.49, 38.9], [3.62, 4.79, 38.38], [3.18, 7.06, 38.22], [6.48, 4.5, 38.05], [4.89, 3.8, 37.55], [3.31, 5.02, 36.67], [3.6, 6.74, 36.15], [6.91, 4.17, 36.0], [4.59, 4.02, 35.85], [4.87, 5.74, 35.33], [3.3, 6.97, 34.45], [7.34, 3.85, 33.92], [5.02, 3.7, 33.77], [4.58, 5.96, 33.63], [2.99, 5.26, 33.1], [7.04, 4.07, 32.22], [5.45, 3.37, 31.69], [5.01, 5.64, 31.54], [2.69, 5.49, 31.4], [6.73, 2.37, 30.87], [5.15, 3.6, 30.01], [5.45, 5.32, 29.52], [3.08, 5.2, 29.34], [6.43, 2.61, 29.15], [6.75, 4.35, 28.67], [5.11, 5.63, 27.85], [3.6, 4.77, 27.34], [6.96, 2.26, 27.04], [6.33, 4.62, 26.97], [4.89, 3.77, 27.1], [7.06, 5.99, 40.86], [7.39, 7.67, 40.61], [5.01, 7.57, 40.5], [0.85, 4.99, 40.28], [1.2, 6.66, 39.76], [7.09, 7.91, 38.9], [5.49, 7.21, 38.38], [5.05, 9.48, 38.22], [0.86, 6.92, 38.05], [6.76, 6.22, 37.55], [5.19, 7.44, 36.67], [5.47, 9.17, 36.15], [1.28, 6.59, 36.0], [6.47, 6.44, 35.85], [6.75, 8.16, 35.33], [5.18, 9.39, 34.45], [1.71, 6.27, 33.92], [6.9, 6.12, 33.77], [6.46, 8.39, 33.63], [4.86, 7.68, 33.1], [1.42, 6.49, 32.22], [7.33, 5.79, 31.69], [6.89, 8.06, 31.54], [4.57, 7.91, 31.4], [1.1, 4.79, 30.87], [7.04, 6.03, 29.99], [7.34, 7.75, 29.44], [4.99, 7.62, 29.32], [0.81, 5.03, 29.14], [1.09, 6.74, 28.59], [7.01, 8.04, 27.72], [5.46, 7.24, 27.3], [1.39, 4.59, 26.89], [0.76, 6.96, 26.81], [6.71, 6.25, 26.75], [1.44, 8.41, 40.86], [1.77, 0.41, 40.61], [6.89, 0.31, 40.5], [2.73, 7.41, 40.28], [3.07, 9.08, 39.76], [1.46, 0.65, 38.9], [7.37, 9.63, 38.38], [6.93, 2.22, 38.22], [2.73, 9.34, 38.05], [1.14, 8.64, 37.55], [7.06, 0.18, 36.67], [7.35, 1.9, 36.15], [3.16, 9.01, 36.0], [0.84, 8.86, 35.85], [1.12, 0.9, 35.33], [7.05, 2.13, 34.45], [3.59, 8.69, 33.92], [1.27, 8.54, 33.77], [0.83, 1.12, 33.63], [6.74, 0.42, 33.1], [3.29, 8.91, 32.22], [1.7, 8.21, 31.69], [1.26, 0.8, 31.54], [6.45, 0.65, 31.4], [2.98, 7.21, 30.87], [1.4, 8.43, 29.98], [1.67, 0.45, 29.48], [6.86, 0.32, 29.3], [2.68, 7.44, 29.13], [2.95, 9.15, 28.63], [1.33, 0.68, 27.77], [7.27, 0.03, 27.17], [3.17, 7.03, 26.96], [2.64, 9.47, 26.92], [1.07, 8.78, 26.32]], "largest_force_eV_per_A": 0.01}, "run_times": ["structure search with the learned potential PET-MAD and D3 (236 atoms): 626 s on 16 vCPUs (AMD EPYC).", "r²SCAN+rVV10 potentials and edges of a bulk crystal in our DFT code, 2 runs (5 to 32 atoms): 4 to 19 s each on 16 vCPUs (AMD EPYC, Intel Xeon).", "HSE06 band edges of a bulk crystal in our DFT code (32 atoms): 12 s on 60 vCPUs (AMD EPYC).", "HSE06 band edges of a bulk crystal in our DFT code (5 atoms): 5 s on 16 vCPUs (AMD EPYC).", "r²SCAN+rVV10 relaxation of a slab in our DFT code, 3 runs (96 to 236 atoms): 66 to 512 s each on 16 vCPUs (AMD EPYC, Intel Xeon).", "r²SCAN+rVV10 single point of a slab in our DFT code, 3 runs (96 to 236 atoms): 58 to 564 s each on 16 vCPUs (AMD EPYC, Intel Xeon)."]}